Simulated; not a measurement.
{"property": "energy of slip along a plane", "host": "BeSe", "host_structure": "zinc-blende", "slip": "slip by 1/6[1 1 -2] on (1 1 1), in the glide set, beside an intrinsic fault, as in twinning", "series": ["The slip by 1/6[1 1 -2] on (1 1 1), in the glide set, beside an intrinsic fault, as in twinning in zinc-blende crystals", "Slip in zinc-blende BeSe"], "definition": "It's the generalised stacking-fault energy: the excess over the perfect crystal, for each unit of area, as the crystal above a plane slips on that below. Its highest value is the unstable fault energy, and isn't a dislocation's Peierls barrier. On the straight path the atoms and the cell relax only along the normal. No atom relaxes along the vector, and the plane keeps its smallest cell, so a lower route may exist.", "method": "r²SCAN, with plane waves and PAW, in a leaning periodic cell of 14 atoms with no vacuum, and one slip plane in its 21 Å. The learned potential PET-MAD mapped 99 shifts, up to 0.7 Å to either side of the straight path. It found no route over 4% lower, and r²SCAN's top fell by under 2% when it was shaken and freed sideways. The plane waves faded out smoothly about a cutoff of 450 eV, with Gaussian smearing of 0.05 eV, and energies are taken to zero width. It was relaxed on 7×7×1 k-points, and its energy is on 13×13×1. The DFT code's search for lower electronic states ran on each final structure, and included magnetic ones. HSE06, PBEsol and LDA repeated the highest points and the end as single points on r²SCAN's structures, at 300, 300 and 300 eV. The structures were scaled by 0.993 for PBEsol and 0.984 for LDA, which brings the pure host to that functional's own volume. HSE06 took the coarser mesh, and its energies add r²SCAN's change from that to the finer one. There is no spin–orbit coupling, and no vibration or temperature. Neighbours are listed out to 2.73 Å, or to 1.22 times the nearest one's distance if that is more.", "known_errors": "The energy of slip hasn't been checked against measurements. Cells half as long again moved six curves' tops by 0.3% on average. A search on a wider grid, with about four times the points, found no lower unbroken path for any of 20 curves drawn at random.", "geometry_r2SCAN": {"vector_in_the_printed_cells_ang": [1.825, 1.054, 0.0], "its_length_ang": 2.108, "gap_between_the_atomic_planes_ang": 0.745}, "straight_path": {"highest_energy_mJ_per_m2": {"r2SCAN": 1001, "HSE06": 1036, "PBEsol": 1070, "LDA": 1127}, "agreement": "The methods agree on the sign. They span 126, or 12% of their mean size.", "its_share_of_the_vector": 0.5, "steepest_slope_r2SCAN_GPa": 15.3, "curve_r2SCAN": {"share_of_the_vector": [0.0, 0.1, 0.2, 0.3, 0.4, 0.5, 0.6, 0.7, 0.8, 0.9, 1.0], "energy_mJ_per_m2": [38.7, 199, 510, 784, 949, 1001, 947, 781, 506, 195, 34.8], "restoring_stress_GPa": [0.0, 13.14, 14.87, 10.6, 5.06, -0.04, -5.14, -10.68, -14.88, -13.1, 0.0], "expansion_along_the_normal_ang": [0.04, 0.06, 0.11, 0.16, 0.2, 0.21, 0.19, 0.15, 0.11, 0.06, 0.04], "gap_on_the_mesh_eV": [3.4, 2.99, 2.47, 2.14, 2.01, 1.99, 2.07, 2.25, 2.6, 3.12, 3.46], "shortest_distance_across_the_plane_ang": ["Se–Be 2.24", "Se–Be 2.16", "Se–Be 2.12", "Se–Be 2.10", "Se–Be 2.09", "Se–Be 2.08", "Se–Be 2.09", "Se–Be 2.10", "Se–Be 2.12", "Se–Be 2.16", "Se–Be 2.24"]}, "at_the_highest_point_r2SCAN": {"on_the_coarser_mesh_mJ_per_m2": 1006, "nearest_inequivalent_atoms": [{"element": "Se", "height_ang": -3.47, "neighbours_ang": "4 Be at 2.238", "bader_charge_e": -1.64}, {"element": "Be", "height_ang": -2.71, "neighbours_ang": "1 Se at 2.212, 3 Se at 2.239", "bader_charge_e": 1.64}, {"element": "Se", "height_ang": -0.5, "neighbours_ang": "2 Be at 2.084, 1 Be at 2.212", "bader_charge_e": -1.64}, {"element": "Be", "height_ang": 0.5, "neighbours_ang": "2 Se at 2.084, 1 Se at 2.192", "bader_charge_e": 1.65}, {"element": "Se", "height_ang": 2.69, "neighbours_ang": "1 Be at 2.192, 3 Be at 2.237", "bader_charge_e": -1.66}, {"element": "Be", "height_ang": 3.44, "neighbours_ang": "1 Se at 2.226, 3 Se at 2.237", "bader_charge_e": 1.64}], "cell_ang": [[3.651, 0.0, 0.0], [1.825, 3.162, 0.0], [-0.913, -0.527, 21.072]], "atoms_ang": ["Be 1.825 1.054 0.275", "Se 1.825 1.054 2.500", "Be 3.651 2.108 3.259", "Se 3.651 2.108 5.495", "Be 1.825 1.054 6.250", "Se 1.825 1.054 8.462", "Be 4.563 2.635 9.468", "Se 4.563 2.635 11.660", "Be 0.913 0.527 12.410", "Se 0.913 0.527 14.635", "Be 2.738 1.581 15.389", "Se 2.738 1.581 17.614", "Be 4.563 2.635 18.369", "Se 4.563 2.635 20.594"]}}, "energy_at_the_straight_path's_end_mJ_per_m2": {"r2SCAN": 34.8, "HSE06": 32.9, "PBEsol": 21.1, "LDA": 22.1}, "perfect_crystal_r2SCAN": {"space_group": "F-43m (216)", "unstrained_cell_to_which_the_indices_refer": {"a_ang": 5.163, "b_ang": 5.163, "c_ang": 5.163, "alpha": 90.0, "beta": 90.0, "gamma": 90.0}, "bulk_modulus_at_fixed_shape_and_sites_GPa": 80, "unstrained_gap_eV": 3.13, "atoms": [{"element": "Be", "neighbours_ang": "4 Se at 2.236", "bader_charge_e": 1.64}, {"element": "Se", "neighbours_ang": "4 Be at 2.236", "bader_charge_e": -1.64}]}, "run_times": ["r²SCAN relaxation of the perfect crystal, in the DFT code (2 atoms): 7 s on 8 vCPUs (AMD EPYC).", "a search of paths of slip on the learned potential PET-MAD (8 atoms): 22 s on 16 vCPUs (Intel Xeon).", "r²SCAN single points of the perfect crystal, in the DFT code (14 atoms): 64 s on 8 vCPUs (Intel Xeon).", "r²SCAN relaxations and single points along a slip, in the DFT code, 2 runs (14 atoms): 69 to 332 s each on 16 vCPUs (Intel Xeon, Intel Xeon 6975P-C).", "HSE06 single points on r²SCAN's structures, in the DFT code (14 atoms): 132 s on 16 vCPUs (Intel Xeon).", "PBEsol search for the perfect crystal's volume, in the DFT code (2 atoms): 4 s on 8 vCPUs (AMD EPYC).", "PBEsol single points on r²SCAN's structures, in the DFT code (14 atoms): 64 s on 16 vCPUs (Intel Xeon).", "LDA search for the perfect crystal's volume, in the DFT code (2 atoms): 4 s on 8 vCPUs (AMD EPYC).", "LDA single points on r²SCAN's structures, in the DFT code (14 atoms): 21 s on 16 vCPUs (Intel Xeon 6975P-C)."]}